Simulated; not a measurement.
{"material": "amorphous Si₅₁Al₄₉ oxynitride with 21% N", "family": "silicate, aluminate and oxynitride glasses", "design": {"Al": 49, "Mg": 0, "Sr": 0, "La": 0, "Y": 0, "Sc": 0, "Ta": 0, "Ti": 0, "nitrogen": 21}, "nominal_atomic_percent": {"Si": 19.7, "Al": 18.93, "O": 48.48, "N": 12.89}, "method": "One small cell of this glass, which a learned potential quenched from the melt. r²SCAN in the DFT code relaxed the atoms without spin, in a cell whose volume the potential had set, and HSE06 was run on the result. A gap lies between a cell's highest filled and lowest empty levels at Γ, so tail and defect states count. The formation energy is from the elements' crystals and O₂ and N₂ molecules, with no correction. The quench is many orders of magnitude faster than any real melt's, and the glass has no hydrogen or pores, so a deposited film may be denser or lighter. This composition may crystallise, unmix or lose nitrogen when it is really melted.", "check_against_measurements": "None of these values has been checked against measurements.", "atoms_in_the_cell": {"Al": 16, "N": 10, "O": 39, "Si": 15}, "shows_crystalline_order": false, "formation_energy_ev_per_atom": -2.564, "r2scan_gap_ev": 4.09, "hse06_gap_ev": 5.047, "relaxation": {"converged": true, "steps": 6, "energy_change_ev": -0.085, "largest_force_left_ev_per_angstrom": 0.034}, "structure_from_the_learned_potential": {"cubic_cell_side_angstrom": 9.942, "positions_angstrom": {"Al": [[5.969, 4.557, 0.943], [1.047, 3.659, 9.82], [4.526, 9.539, 3.359], [2.292, 8.152, 6.249], [6.816, 7.74, 0.392], [2.131, 5.491, 5.61], [4.213, 3.36, 6.401], [7.975, 1.813, 0.162], [4.901, 4.629, 4.13], [0.06, 3.671, 5.381], [0.517, 4.453, 2.787], [0.003, 0.325, 6.634], [1.691, 2.541, 7.089], [9.554, 8.692, 4.437], [7.671, 6.028, 8.576], [1.357, 9.932, 2.521]], "N": [[1.173, 4.283, 6.865], [2.03, 2.308, 8.975], [1.785, 5.312, 9.404], [4.649, 3.08, 8.198], [8.234, 7.521, 3.97], [7.399, 1.847, 4.34], [0.627, 8.052, 2.94], [3.733, 8.34, 7.333], [5.854, 9.615, 7.49], [7.796, 1.578, 1.925]], "O": [[4.309, 5.039, 0.713], [8.34, 4.1, 5.524], [9.333, 5.694, 8.383], [5.674, 3.479, 5.328], [6.04, 7.741, 5.574], [8.261, 7.986, 1.313], [1.692, 3.99, 1.522], [3.041, 2.162, 6.144], [2.981, 8.879, 2.733], [9.42, 5.657, 2.125], [0.974, 0.262, 0.864], [6.88, 5.934, 0.292], [7.829, 0.422, 9.108], [6.597, 4.947, 7.777], [9.673, 2.379, 9.777], [5.839, 5.993, 3.653], [6.145, 3.667, 2.489], [5.861, 8.515, 3.001], [7.538, 7.818, 8.577], [7.14, 2.46, 7.175], [5.247, 8.376, 9.908], [2.557, 7.131, 4.702], [2.37, 1.398, 2.852], [1.031, 4.885, 4.382], [9.761, 2.967, 3.466], [3.78, 4.918, 5.61], [0.248, 1.981, 6.142], [4.24, 9.578, 5.057], [9.745, 0.383, 3.601], [3.877, 0.492, 9.207], [2.579, 6.31, 2.111], [3.707, 3.69, 3.257], [4.997, 1.324, 2.888], [3.969, 2.474, 0.882], [0.668, 0.197, 8.196], [1.491, 6.718, 6.921], [6.827, 3.208, 9.775], [0.889, 9.08, 5.66], [8.4, 9.498, 6.575]], "Si": [[0.933, 5.576, 7.97], [6.495, 2.118, 2.87], [6.298, 3.435, 8.204], [7.22, 2.969, 5.611], [2.745, 5.282, 0.861], [7.455, 9.358, 7.902], [5.017, 8.814, 6.244], [9.066, 7.208, 2.469], [4.618, 9.123, 8.607], [2.197, 7.477, 3.133], [8.786, 1.663, 3.315], [6.524, 7.413, 4.033], [0.873, 1.093, 9.483], [3.587, 2.324, 2.467], [3.743, 2.098, 9.252]]}}, "structure_relaxed_by_dft": {"cubic_cell_side_angstrom": 9.942, "positions_angstrom": {"Al": [[5.961, 4.565, 0.958], [1.061, 3.654, 9.831], [4.577, 9.522, 3.325], [2.273, 8.154, 6.276], [6.794, 7.753, 0.426], [2.128, 5.492, 5.626], [4.181, 3.311, 6.386], [7.977, 1.816, 0.16], [4.902, 4.622, 4.158], [0.032, 3.702, 5.411], [0.508, 4.466, 2.802], [9.935, 0.324, 6.638], [1.666, 2.541, 7.091], [9.554, 8.677, 4.424], [7.657, 6.041, 8.589], [1.368, 9.927, 2.517]], "N": [[1.17, 4.285, 6.874], [2.021, 2.312, 8.97], [1.789, 5.312, 9.412], [4.654, 3.043, 8.171], [8.247, 7.5, 3.952], [7.404, 1.841, 4.342], [0.635, 8.064, 2.923], [3.742, 8.394, 7.283], [5.861, 9.646, 7.497], [7.81, 1.555, 1.923]], "O": [[4.3, 5.055, 0.724], [8.306, 4.117, 5.507], [9.319, 5.69, 8.392], [5.66, 3.435, 5.333], [6.048, 7.765, 5.561], [8.27, 7.993, 1.295], [1.697, 3.994, 1.534], [2.999, 2.121, 6.151], [2.998, 8.887, 2.741], [9.433, 5.665, 2.099], [0.954, 0.262, 0.866], [6.871, 5.944, 0.317], [7.862, 0.421, 9.115], [6.584, 4.95, 7.79], [9.673, 2.389, 9.773], [5.848, 5.972, 3.677], [6.163, 3.656, 2.482], [5.877, 8.452, 2.953], [7.521, 7.826, 8.598], [7.155, 2.468, 7.188], [5.233, 8.382, 9.896], [2.571, 7.14, 4.715], [2.373, 1.404, 2.839], [1.003, 4.908, 4.403], [9.75, 2.976, 3.464], [3.768, 4.889, 5.614], [0.209, 1.991, 6.167], [4.348, 9.663, 5.013], [9.753, 0.389, 3.617], [3.839, 0.48, 9.193], [2.569, 6.314, 2.132], [3.725, 3.66, 3.277], [5.014, 1.313, 2.837], [3.956, 2.463, 0.865], [0.694, 0.189, 8.189], [1.485, 6.72, 6.932], [6.82, 3.204, 9.777], [0.879, 9.076, 5.658], [8.404, 9.484, 6.585]], "Si": [[0.921, 5.578, 7.978], [6.512, 2.112, 2.867], [6.292, 3.434, 8.206], [7.215, 2.963, 5.622], [2.736, 5.29, 0.881], [7.46, 9.358, 7.909], [5.04, 8.862, 6.22], [9.073, 7.212, 2.441], [4.615, 9.131, 8.592], [2.21, 7.496, 3.144], [8.792, 1.665, 3.314], [6.535, 7.396, 4.041], [0.877, 1.085, 9.481], [3.603, 2.311, 2.451], [3.732, 2.085, 9.233]]}}, "run_times": ["a learned potential's quench at 7 K/ps in LAMMPS, 4 melts to a run, 4 runs (399 to 401 atoms): 5,234 to 6,358 s each on 4 vCPUs (AMD EPYC).", "a learned potential's quench of 6 small cells in LAMMPS (80 atoms): 335 s on 4 vCPUs (AMD EPYC).", "r²SCAN relaxation, 6 runs (78 to 83 atoms): 9 to 57 s each on 16 vCPUs (AMD EPYC, Intel Xeon).", "r²SCAN single point, 6 runs (78 to 83 atoms): 4 to 16 s each on 16 vCPUs (AMD EPYC, Intel Xeon).", "HSE06 single point, 6 runs (78 to 83 atoms): 12 to 31 s each on 16 vCPUs (AMD EPYC, Intel Xeon)."]}